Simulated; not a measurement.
{"material": "I4₁/a SrMoO₄(001) on Fm-3m NaCl(100)", "family": "junctions of semiconductors and insulators", "design": {"substrate": "NaCl", "film": "SrMoO4", "fit": 1}, "method": "One abrupt interface between two stoichiometric slabs in vacuum, at 0 K, with the film strained to the substrate. Indices are on the axes of each space group's standard setting. Each crystal was relaxed beforehand in r²SCAN+rVV10 in VASP. The learned potential PET-MAD ranked its faces and endings, and with D3 chose the arrangement, and but for magnetic metals and some other magnets set the film's thinning and inner displacements and each slab's far face, which DFT holds as they are. r²SCAN+rVV10 in our DFT code (PAW, 480 eV, dipole correction) relaxed up to 6 Å on each side of the interface, and the same atoms of each slab alone, for up to three pairs of endings. The values are those of the pair with the highest work of separation less the cost of its two cuts, which is the potential's less what the bare slabs gain in DFT. Band edges are those of the unstrained bulk crystals in HSE06, plus any spin–orbit shift from r²SCAN in VASP, lined up by the atoms' potentials in each slab's middle, and followed to the interface along any field there.", "check_against_measurements": {"summary": "The valence offsets were compared with published measurements on 103 pairs, whatever face was measured, and the conduction offsets on 40, many of them derived from measured gaps. They were 0.91 and 0.93 eV off (root mean square). Half of the valence offsets were within 0.38 eV, but 19 missed by over 1 eV, and the worst by 3.9 eV. Sorted afterwards, those with a face that is said to be made neutral by a partly filled plane, or with a warning of a field, did no better than predicting no change, and those with a gap of over 6 eV were about 1.2 eV off. The work and the dipole are unchecked. About a fifth of the library was added after this comparison: most of its magnets, ordered alloys and semimetals, every crystal of over 24 atoms, and those with Pr, Nd or a noble gas.", "properties": {"valence offset": {"bar": "missed, with a mean error in a change of 0.92 eV, against a bar of 0.35 and 1.76 for predicting no change", "least_change_taken_as_resolved": "0.95 eV"}, "conduction offset": {"bar": "missed, with a mean error in a change of 0.70 eV, against a bar of 0.35 and 1.42 for predicting no change", "least_change_taken_as_resolved": "0.95 eV"}}}, "known_limit": "Our DFT code often warns that a k-mesh, which is shifted off Γ, lacks the crystal's symmetry. For 107 bulk crystals with that warning, the HSE06 gaps were within 0.1 eV of VASP's. Its effect on the slabs is untested.", "warnings": ["Nothing tests how far the two crystals would react in time, or whether this interface could be grown. Other faces, endings or oxygen contents can give very different values."], "substrate": {"formula": "NaCl", "space_group": "Fm-3m", "lattice_lengths_A": [5.551, 5.551, 5.551], "face": "(100)", "cells_in_the_ending": 1, "outer_planes_before_relaxing": "NaCl, NaCl at 2.8 Å", "on_the_relaxed_bare_face": "each element's outermost atom lies at a depth of 0.0 Å for Cl and 0.1 Å for Na", "hse06_gap_eV": 6.69, "r2scan_rvv10_gap_without_spin_orbit_coupling_eV": 6.02, "spin_orbit_coupling_included": false, "bare_ionisation_energy_eV": 7.54, "bare_electron_affinity_eV": 0.86}, "film": {"formula": "SrMoO4", "space_group": "I4_1/a", "lattice_lengths_A": [5.392, 5.392, 11.893], "face": "(001)", "cells_in_the_ending": 1, "outer_planes_before_relaxing": "O₂, SrMo at 1.0 Å, O₂ at 2.0 Å, O₂ at 3.0 Å", "on_the_relaxed_bare_face": "each element's outermost atom lies at a depth of 0.0 Å for O, 1.0 Å for Sr and 1.0 Å for Mo", "note": "The lattice lengths are the unstrained crystal's, and the bare levels the strained film's.", "hse06_gap_eV": 5.18, "r2scan_rvv10_gap_without_spin_orbit_coupling_eV": 4.1, "spin_orbit_coupling_included": true, "bare_ionisation_energy_eV": 8.21, "bare_electron_affinity_eV": 3.03}, "fit": "1 cell of SrMoO₄(001) on 2 of NaCl(100), with [010] along [001], in 30.8 Å² and 70 atoms; the film is strained by +3.0% and +3.0% in the plane and −2.6% along its normal", "values": {"valence_offset_eV": 0.02, "conduction_offset_eV": -1.49, "work_of_separation_J_per_m2": 0.61, "shortest_distance_across_A": 2.26, "interface_dipole_eV": 0.69, "alignment": "between types I and II, as the two valence edges are nearly level"}, "standard_errors": {}, "definitions": {"valence_offset_eV": "The film's valence edge less the substrate's.", "conduction_offset_eV": "The film's conduction edge less the substrate's.", "work_of_separation_J_per_m2": "The energy to part the interface into two relaxed slabs, with the film still strained.", "shortest_distance_across_A": "The shortest distance between an atom of the substrate and one of the film.", "interface_dipole_eV": "How far joining raises the film's levels against the substrate's, from where a common vacuum level puts them."}, "search": ["the learned potential PET-MAD, with D3's dispersion, relaxed 32 placings, and has a work of separation of 0.62 J/m² for this one", "NaCl ends, before relaxing and in one cell of its face, in NaCl, NaCl at 2.8 Å", "SrMoO₄ ends, before relaxing and in one cell of its face, in O₂, SrMo at 1.0 Å, O₂ at 2.0 Å, O₂ at 3.0 Å"], "other_endings": [], "bonding": "shortest distance across 2.26 Å (O–Na, the film's atom first); contacts within 1.17 times their covalent radii and 0.7 Å of both atoms' shortest: O–Na 6.5 per nm² at 2.26 Å, Sr–Cl 6.5 per nm² at 3.40–3.45 Å", "structure": {"cell_A": [[3.925, 3.925, 0.0], [-3.925, 3.925, 0.0], [0.0, 0.0, 51.2]], "symbols": "Na Cl Na Cl Na Cl Na Cl Na Cl Na Cl Na Cl Na Cl Na Cl Na Cl Na Cl Na Cl Na Cl Na Cl O O Sr Mo O O O O Sr Mo O O O O Sr Mo O O O O Sr Mo O O O O Sr Mo O O O O Sr Mo O O O O Sr Mo O O", "substrate_atoms": 28, "positions_from_the_learned_potential_A": [[-3.92, 3.92, 6.68], [-1.96, 5.89, 6.58], [-1.95, 5.89, 9.39], [0.0, 3.92, 9.42], [0.0, 0.0, 12.19], [1.96, 1.96, 12.19], [1.96, 1.96, 14.96], [-0.0, 3.93, 14.96], [0.0, 0.0, 17.74], [1.96, 1.96, 17.74], [1.98, 2.02, 20.54], [-3.88, 3.94, 20.5], [-3.77, 3.98, 23.23], [2.01, 2.17, 23.35], [0.0, 3.92, 6.68], [-1.96, 1.96, 6.58], [-1.95, 1.97, 9.39], [-3.92, 3.92, 9.42], [0.0, 3.93, 12.19], [1.96, 5.89, 12.19], [-1.96, 1.96, 14.96], [3.93, 3.93, 14.96], [0.0, 3.93, 17.74], [1.96, 5.89, 17.74], [1.95, 5.84, 20.54], [-0.05, 3.92, 20.5], [-0.17, 3.89, 23.22], [1.91, 5.71, 23.37], [1.73, 2.53, 44.62], [2.18, 5.4, 44.62], [-1.97, 3.97, 43.64], [1.96, 3.97, 43.65], [0.42, 4.28, 42.75], [3.5, 3.66, 42.75], [1.47, 1.67, 41.76], [-1.48, 2.34, 41.76], [-0.01, 5.93, 40.82], [-0.01, 2.0, 40.81], [0.35, 3.45, 39.84], [-0.35, 0.56, 39.84], [-2.31, 2.51, 38.88], [-1.63, 5.42, 38.88], [1.96, 3.97, 37.91], [-1.97, 3.97, 37.91], [-3.42, 4.31, 36.94], [-0.52, 3.63, 36.94], [1.45, 5.59, 35.98], [-1.46, 6.27, 35.98], [-0.01, 2.01, 35.01], [-0.01, 5.93, 35.01], [0.34, 7.38, 34.04], [-0.34, 4.47, 34.04], [1.62, 2.51, 33.09], [2.3, 5.42, 33.09], [-1.97, 3.97, 32.12], [1.96, 3.97, 32.12], [0.5, 4.31, 31.15], [3.41, 3.63, 31.15], [1.43, 1.65, 30.17], [-1.44, 2.36, 30.18], [-0.0, 5.93, 29.22], [-0.0, 2.01, 29.19], [0.34, 3.48, 28.24], [-0.34, 0.53, 28.24], [-2.24, 2.43, 27.33], [-1.68, 5.5, 27.32], [1.96, 3.97, 26.29], [-1.96, 3.96, 26.44], [-3.41, 4.15, 25.46], [-0.52, 3.76, 25.46]], "relaxed_positions_A": [[-3.92, 3.92, 6.68], [-1.96, 5.89, 6.58], [-1.95, 5.89, 9.39], [0.0, 3.92, 9.42], [0.0, 0.0, 12.19], [1.96, 1.96, 12.19], [1.96, 1.96, 14.96], [0.0, 3.93, 14.96], [0.0, 0.0, 17.74], [1.96, 1.96, 17.74], [1.98, 2.02, 20.54], [-3.88, 3.94, 20.5], [-3.77, 3.98, 23.23], [2.01, 2.17, 23.35], [0.0, 3.92, 6.68], [-1.96, 1.96, 6.58], [-1.95, 1.97, 9.39], [-3.92, 3.92, 9.42], [0.0, 3.93, 12.19], [1.96, 5.89, 12.19], [-1.96, 1.96, 14.96], [3.93, 3.93, 14.96], [0.0, 3.93, 17.74], [1.96, 5.89, 17.74], [1.95, 5.84, 20.54], [-0.05, 3.92, 20.5], [-0.17, 3.89, 23.22], [1.91, 5.71, 23.37], [1.73, 2.53, 44.62], [2.18, 5.4, 44.62], [-1.97, 3.97, 43.64], [1.96, 3.97, 43.65], [0.42, 4.28, 42.75], [3.5, 3.66, 42.75], [1.47, 1.67, 41.76], [-1.48, 2.34, 41.76], [-0.01, 5.93, 40.82], [-0.01, 2.0, 40.81], [0.35, 3.45, 39.84], [-0.35, 0.56, 39.84], [-2.31, 2.51, 38.88], [-1.63, 5.42, 38.88], [1.96, 3.97, 37.91], [-1.97, 3.97, 37.91], [-3.42, 4.31, 36.94], [-0.52, 3.63, 36.94], [1.45, 5.59, 35.98], [-1.46, 6.27, 35.98], [-0.01, 2.01, 35.01], [-0.01, 5.93, 35.01], [0.34, 7.38, 34.04], [-0.34, 4.47, 34.04], [1.62, 2.51, 33.09], [2.3, 5.42, 33.09], [-1.97, 3.97, 32.12], [1.96, 3.97, 32.12], [0.5, 4.31, 31.15], [3.41, 3.63, 31.15], [1.43, 1.65, 30.17], [-1.44, 2.36, 30.18], [-0.0, 5.93, 29.22], [-0.0, 2.01, 29.19], [0.34, 3.48, 28.24], [-0.34, 0.53, 28.24], [-2.24, 2.43, 27.33], [-1.68, 5.5, 27.32], [1.96, 3.97, 26.29], [-1.96, 3.96, 26.44], [-3.41, 4.15, 25.46], [-0.52, 3.76, 25.46]], "largest_force_eV_per_A": 0.079}, "notes_on_the_results": {"warnings": ["In the slab of SrMoO₄, the elements' potentials have shifted from the bulk's by amounts that differ by 0.30 eV, and their mean places its edges."]}, "run_times": ["structure search with the learned potential PET-MAD and D3 (70 atoms): 113 s on 16 vCPUs (Intel Xeon).", "r²SCAN+rVV10 potentials and edges of a bulk crystal in our DFT code, 2 runs (2 to 12 atoms): 4 to 10 s each on 16 vCPUs (AMD EPYC, Intel Xeon).", "HSE06 band edges of a bulk crystal in our DFT code, 2 runs (2 to 12 atoms): 5 to 11 s each on 16 vCPUs (AMD EPYC, Intel Xeon).", "r²SCAN+rVV10 relaxation of a slab in our DFT code, 3 runs (28 to 70 atoms): 13 to 33 s each on 16 vCPUs (AMD EPYC).", "r²SCAN+rVV10 single point of a slab in our DFT code, 3 runs (28 to 70 atoms): 12 to 50 s each on 16 vCPUs (AMD EPYC)."]}